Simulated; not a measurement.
{"formula": "Ra2US4", "space_group": "Pbam", "property": "orbital make-up of the electronic states", "method": {"name": "r²SCAN+rVV10, with Löwdin's projections of the states", "program": "our DFT code", "known_error": "In our tests on 61 crystals, our DFT code and VASP agreed within 0.05 eV on a centre and 1 point on a share nine times in ten, but another choice of orbitals often changes a share by 10 to 60% of itself, and typically moves a centre by 0.1 eV, or by 0.3 for an early metal's d and 0.7 for a metal's p."}, "notes": ["Our DFT code projects the states on free atoms' orbitals, made orthogonal by Löwdin's method, and our own script averages over energy, so counts and shares are approximate.", "A shell's centre is the mean energy of the middle 80% of its filled states, over all its element's atoms, and its marks are the means around their 10% and 90% points. Its count includes its share of the bonds, so a formally empty shell has one too.", "Energies are from the valence-band top, and states are counted down to −12 eV, or −17 for U 6d and S 3p. A shell may have gaps between its marks, so its centre is a mean and needn't be a level. Weight in a distant band can pull a mark far out, and the centre too.", "In reality the 5f states of U are much changed by spin–orbit coupling and by correlation, which are left out, so their figures are only a rough guide.", "The shares of the highest filled and the lowest empty state are means over any states that are degenerate with them. Those within 0.3 eV can differ, since a flatter band nearby can outweigh that state.", "The rest of the states lies in shells that aren't named, such as most elements' outer s, or in no orbital, as between the atoms. Most metals' empty p shells aren't projected on, so their neighbours' counts and shares take in part of that weight.", "The empty d shell of Ra is projected on for the shares, and not for the counts.", "The d shells of Ra and U are wide enough to take in part of the neighbours' states, so their weight in the filled states can be too high.", "The remaining notes are on the crystal's structure and ground state.", "Nearly all the compounds of Ra from which the hull is built are copies of like elements' compounds, so a missing competing phase is likelier than usual.", "A partly filled 5f shell has several states in r²SCAN, and a calculation can end in one that is up to 0.1 eV per atom above the lowest, with another gap and another ranking of the magnetic orders.", "The ground state's moments on uranium are the spins alone, without the orbital moments that spin–orbit coupling brings. The real moments on uranium, and their order, may be quite different, or they may vanish.", "r²SCAN puts the filled 5f levels of uranium too high and the empty ones too low, so the real gap may be much wider than r²SCAN's.", "With spin–orbit coupling a gap in r²SCAN+rVV10 is usually too narrow, so it needn't be nearer the real one than the gap without.", "r²SCAN+rVV10 can choose the wrong magnetic order, or give one to a crystal that really has none."], "caution": "The crystal's structure or ground state is in some doubt; see the notes after the results.", "structure": {"cell": {"a": 7.909, "b": 12.601, "c": 4.369}, "sites": [["Ra", "4g", 0.0763, 0.3216, 0], ["U", "2b", 0, 0, 0.5], ["S", "4g", 0.209, 0.0521, 0], ["S", "4h", 0.1326, 0.8073, 0.5]], "relaxed_in": "r²SCAN+rVV10", "starting_structure": "a guess, made by putting other elements into another crystal's structure, with its cell estimated from like compounds, by learned potentials and a fit to DFT's volumes"}, "values": {"filled_shells": {"U 6d": {"electrons_per_atom": 2.3, "centre_eV": null, "lower_mark_eV": null, "upper_mark_eV": -2.5}, "U 5f": {"electrons_per_atom": 2.9, "centre_eV": -0.9, "lower_mark_eV": -2.4, "upper_mark_eV": -0.1}, "S 3p": {"electrons_per_atom": 5.0, "centre_eV": -2.66, "lower_mark_eV": -3.7, "upper_mark_eV": -1.9}}, "shares_within_0.3_eV_of_the_valence_band_top_percent": {"U 5f": 86, "S 3p": 9, "Ra 6d": 2, "U 6d": 2, "the rest": 1}, "shares_within_0.3_eV_of_the_conduction_band_bottom_percent": {"U 5f": 79, "S 3p": 10, "Ra 6d": 7, "U 6d": 1, "the rest": 3}, "shares_of_the_highest_filled_state_percent": {"U 5f": 83, "S 3p": 15, "the rest": 1}, "shares_of_the_lowest_empty_state_percent": {"U 5f": 80, "Ra 6d": 11, "S 3p": 6, "the rest": 3}, "other_spins_edge_below_the_valence_band_top_eV": 1.58, "other_spins_edge_above_the_conduction_band_bottom_eV": 0.8, "top_and_bottom_have_opposite_spins": false}, "ground_state": {"method": "r²SCAN+rVV10", "program": "our DFT code", "energy_above_hull_meV_per_atom": 25, "magnetic_order": "ferromagnetic", "kind_of_order_is_decided_in_this_method": false}, "notes_on_the_results": {"notes": ["Part of U 6d lies far down, among the s bands, which pull its lower mark down to −12.8 eV, and can pull its centre too, which comes out at −4.79 eV, so neither is given as a value.", "The remaining notes are on the crystal's structure and ground state.", "The magnetic order is undecided, since the lowest states are too close to rank with confidence."]}, "run_times": {"this_property": ["Our DFT code, r²SCAN+rVV10 single point with density of states, 2 runs (14 atoms, 84 k-points, 455-point k-mesh for the density of states, spin-polarised): 2.7 to 4.7 min each on 16 vCPUs (Intel Xeon).", "Of these, the runs added for the analysis of the shells (methods run: r²SCAN+rVV10) used 44 vCPU-minutes.", "Of these, the runs added for the analysis of the band edges (methods run: r²SCAN+rVV10) used 75 vCPU-minutes.", "A calculation may also rest on runs that weren't added for it."]}}